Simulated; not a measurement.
{"property": "local vibrational modes of a defect", "host": "wurtzite ZnO", "formula": "ZnO", "defect": "Mg on a site of Zn paired with an interstitial H", "symbol": "Mg_Zn–H_i", "charge": "+1", "space_group_of_the_host": "P6_3mc", "series": ["Local modes of an interstitial H paired with another defect, in wurtzite ZnO", "Local modes of Mg_Zn–H_i in wurtzite ZnO, by charge", "Local modes of Mg_Zn–H_i(+1) across hosts"], "method": "Every value is calculated by DFT, and not measured, in the plane-wave PAW program VASP 6.6.1, and is in the meta-GGA r²SCAN unless it's under another method's name. The cell has 72 sites, on the lattice of r²SCAN in our DFT code, with one mean-value k-point, a cutoff of 500 eV and the PAW files H_GW, Mg, O_GW_new and Zn_GW. Its charge has a uniform background, and its forces no correction for that. Each run began with a rough one in PBEsol, from neutral atoms, whose mismatch in charge can set off a BRMIX warning there. The form and spin that it starts from were the lowest at this charge in HSE06, in a search of many sites, shapes and spins in our DFT code, on an earlier build, in which this charge is stable for some Fermi levels. That leaves out states whose carrier spreads into the host's bands. Such a search misses a lower form in about 4% of cases. r²SCAN relaxed that start, and moved each light atom (H#2 and Mg#1) by ±0.02 Å along three axes. The other force constants began as the perfect supercell's in r²SCAN, with guessed springs for new bonds. Those that a local mode needs were then calculated, by further moves along it, until at least 95% of it lay along calculated moves. That analysis is by our own code. To compare methods, the screened hybrid HSE06 and the GGAs PBEsol and RPBE were each set to relax the defect in that cell, and to move it there along the highest of those modes, up to three (only the highest of a degenerate set), allowing for a small change in their shape. All keep that one lattice. Each method's own would change its values. A stretch's anharmonic levels solve Schrödinger's equation on r²SCAN's curve along that mode alone. That leaves out its coupling to bends, rotation and the neighbours' own motion, which matters most for H between two atoms or in a strong hydrogen bond. There is no dispersion term, spin–orbit coupling, temperature or zero-point expansion of the lattice.", "lab_check": "For modes of H, r²SCAN passed a check against 43 measured lines, mostly stretches, in Si, Ge, III–V and II–VI compounds and oxides. Taking the anharmonic fundamental where one is given, it was 3.3% off on average and 12% at worst, and its changes between defects in one host were 15% off, with the right sign in all 61 that were over 3%. Ten of those stretches have only a harmonic value, which was 5% too high on average. With the same anharmonic shifts, HSE06 was about 4% off (mostly too high), PBEsol 6% (mostly too low) and RPBE 3%. For modes of heavier atoms, r²SCAN passed a check against 45 measured lines in semiconductors, with none in an oxide. It found no mode for one. Its harmonic values of the rest were 2.0% off on average and 9% at worst, and its changes between defects in one host were 8% off, with the right sign in 269 of the 270 that were over 3%. HSE06 was about 2% off, and PBEsol and RPBE 3 to 4% too low. Over both H and heavier atoms, 45 isotope shifts were 4.6% off. Most of the measured lines were read in abstracts, reviews and tables, and no mode in a gap of the host's bands was among them.", "known_error": "In 95 defects in oxides, nitrides and other crystals with wide gaps, a cell of about twice this size changed local modes by 0.5% on average and 2.6% at most, but for one that relaxed otherwise. A 2×2×2 k-mesh changed those of about 120 defects by 0.2% on average and 3% at most. Harder PAW files at 950 eV changed 115 defects' modes by 0.5% on average and 7% at most. Moving every atom changed three defects' by at most 0.2%. A mode near a band's edge can count as local in one cell and not in another, and one can be missed if it's weakly localised, above all in a gap, or if it lies mostly on a displaced neighbour. Under 1,000 cm⁻¹ HSE06's values, which come from its forces, are now and then rough. ", "definitions": "A local mode here lies outside the perfect crystal's phonon bands (over 1% above their top, or in a gap and 2.5% clear of them), and has at least 30% of its kinetic energy on the light atoms and their neighbours. The defect's other atoms may have modes of their own, which are given apart, and only where they were calculated and lie over 2% above the bands. The point group is that of the atoms within about 3 Å of the defect, to 0.05 Å. Modes that it makes degenerate are given as one, at their mean, since the cell's shape and its k-points can split them, and can lower the point group too. Wavenumbers are harmonic unless they're called anharmonic, and are for each element's commonest isotope. Whether a mode shows in infrared absorption or Raman scattering isn't calculated. A light atom's force constants and own wavenumbers are with every other atom held, along its three principal axes, and aren't lines of a spectrum. Its quartiles are those of the wavenumbers among which its kinetic energy along that axis is shared once all atoms move. Inside the host's bands these are rough, since they rest mostly on the perfect crystal's force constants, and are no sharp lines. A small v is a vacancy.", "structure_in_r²SCAN": {"shape": "One Mg lies on a 4-fold site of Zn, with 4 O at 1.94 to 2.00 Å. One H lies between the sites, with 1 O at 0.97 Å. Those two atoms are 2.59 Å apart. Of the host's other atoms, these have drawn apart: O–Zn from 1.98 to 3.00 Å.", "point_group": "Cs", "atoms_Å": {"Mg#1": "0.000 0.000 0.000", "H#2": "0.008 2.186 -1.385", "O#3": "0.003 1.950 -0.448", "O#4": "1.601 -0.882 -0.654", "O#5": "-1.600 -0.881 -0.658", "O#6": "0.001 0.049 1.962", "Zn#7": "-0.003 1.851 -3.448", "O#8": "1.631 2.837 -3.298", "Zn#9": "-0.002 1.885 2.668", "Zn#10": "3.246 0.018 -0.049", "Zn#11": "-3.240 0.025 -0.048"}, "largest_force_left_eV/Å": 0.008}, "electrons_in_r²SCAN": {"net_spin_μB": 0, "least_gap_within_one_spin_at_the_k_point_eV": 2.31, "energies_of_other_net_spins_above_it_unrelaxed_eV": {"2 μB": 2.29}}, "top_of_the_host's_phonon_bands_in_r²SCAN": "584 cm⁻¹, from the force constants of a perfect cell of 140 sites. Those lack the long-range field of the longest longitudinal optical waves, which may lie higher, or in a gap. Without that field a gap among the optical bands can also close, and a mode in it then isn't listed.", "local_modes": [{"r²SCAN_wavenumber_cm⁻¹": 3692, "degeneracy": 1, "lies": "533% above the host's phonon bands", "motion": "It mainly stretches O#3–H#2.", "shares_of_its_kinetic_energy": {"H#2": 0.94, "O#3": 0.06}, "moves_for_a_longest_of_1": {"H#2": "0.01 0.24 -0.97", "O#3": "0.00 -0.02 0.06"}, "changes_of_bonds_with_those_moves": {"H#2–O#3": 1.06}, "direction_of_H#2's_move": "14° from the c axis", "isotopes_in_r²SCAN": [{"change": "D in place of H at H#2", "wavenumber_cm⁻¹": 2685, "shift_cm⁻¹": -1007.1, "ratio_of_H's_to_D's": 1.375}, {"change": "¹⁸O in place of ¹⁶O at O#3", "wavenumber_cm⁻¹": 3680, "shift_cm⁻¹": -11.6}], "anharmonic_in_r²SCAN": {"fundamental_cm⁻¹": 3510, "change_from_the_harmonic_%": -4.9, "first_overtone_cm⁻¹": 6833, "fundamental_with_D_cm⁻¹": 2589, "ratio_of_H's_to_D's": 1.356, "change_in_O#3–H#2_in_Å_and_energy_in_eV": ["-0.250 2.953", "-0.125 0.508", "0.000 0.000", "0.125 0.278", "0.250 0.851", "0.375 1.488", "0.500 2.095"]}, "by_method_cm⁻¹": {"r²SCAN": 3692, "HSE06": 3825, "PBEsol": 3534, "RPBE": 3616, "r²SCAN on a shifted 2×2×2 k-mesh": 3696}, "methods'_range_as_%_of_their_mean": 7.9}, {"r²SCAN_wavenumber_cm⁻¹": 663, "degeneracy": 1, "lies": "14% above the host's phonon bands", "motion": "H#2 moves across its bond to O#3: a bend, or wag.", "shares_of_its_kinetic_energy": {"H#2": 0.74, "O#3": 0.13}, "moves_for_a_longest_of_1": {"H#2": "-0.03 -0.96 -0.30", "O#3": "0.00 0.10 -0.04"}, "changes_of_bonds_with_those_moves": {"Mg#1–O#3": 0.11}, "direction_of_H#2's_move": "73° from the c axis", "isotopes_in_r²SCAN": [{"change": "D in place of H at H#2", "no_value": "It then mixes with other modes, or no longer counts as local."}, {"change": "¹⁸O in place of ¹⁶O at O#3", "wavenumber_cm⁻¹": 659, "shift_cm⁻¹": -4.7}], "by_method_cm⁻¹": {"r²SCAN": 663, "HSE06": 679, "PBEsol": 659, "RPBE": 688, "r²SCAN on a shifted 2×2×2 k-mesh": 670}, "methods'_range_as_%_of_their_mean": 4.4}, {"r²SCAN_wavenumber_cm⁻¹": 637, "degeneracy": 1, "lies": "9% above the host's phonon bands", "motion": "H#2 moves across its bond to O#3: a bend, or wag.", "shares_of_its_kinetic_energy": {"H#2": 0.72, "O#3": 0.09, "O#8": 0.02}, "moves_for_a_longest_of_1": {"H#2": "-1.00 0.03 0.00", "O#3": "0.09 0.00 0.00"}, "direction_of_H#2's_move": "90° from the c axis", "isotopes_in_r²SCAN": [{"change": "D in place of H at H#2", "no_value": "It then mixes with other modes, or no longer counts as local."}, {"change": "¹⁸O in place of ¹⁶O at O#3", "wavenumber_cm⁻¹": 634, "shift_cm⁻¹": -2.9}], "by_method_cm⁻¹": {"r²SCAN": 637, "HSE06": 649, "PBEsol": 627, "RPBE": 613, "r²SCAN on a shifted 2×2×2 k-mesh": 628}, "methods'_range_as_%_of_their_mean": 5.7}, {"r²SCAN_wavenumber_cm⁻¹": 596, "degeneracy": 1, "lies": "2% above the host's phonon bands, but so near them that the longest longitudinal optical waves, which the cell lacks, may reach it", "shares_of_its_kinetic_energy": {"Mg#1": 0.25, "O#4": 0.2, "O#5": 0.2}, "moves_for_a_longest_of_1": {"Mg#1": "-0.82 0.01 0.00", "H#2": "1.00 -0.07 -0.01", "O#4": "0.79 -0.36 -0.27", "O#5": "0.81 0.32 0.26", "O#6": "0.18 -0.01 -0.01", "O#8": "-0.04 -0.03 -0.05"}, "changes_of_bonds_with_those_moves": {"Mg#1–O#4": 1.59, "Mg#1–O#5": -1.57}, "direction_of_Mg#1's_move": "90° from the c axis", "isotopes_in_r²SCAN": [{"change": "²⁶Mg in place of ²⁴Mg at Mg#1", "wavenumber_cm⁻¹": 590, "shift_cm⁻¹": -5.4}]}, {"r²SCAN_wavenumber_cm⁻¹": 343, "degeneracy": 1, "lies": "in the gap between the host's phonon bands, from 269 to 379 cm⁻¹", "shares_of_its_kinetic_energy": {"O#3": 0.51, "Mg#1": 0.12, "O#6": 0.03}, "moves_for_a_longest_of_1": {"Mg#1": "-0.01 0.17 -0.36", "H#2": "-0.03 -0.23 0.71", "O#3": "-0.01 0.42 0.91", "O#4": "0.02 0.04 -0.04", "O#5": "-0.02 0.04 -0.04", "O#6": "0.00 0.02 -0.26", "Zn#7": "0.00 -0.04 -0.03", "O#8": "-0.05 -0.03 0.18"}, "isotopes_in_r²SCAN": [{"change": "²⁶Mg in place of ²⁴Mg at Mg#1", "wavenumber_cm⁻¹": 342, "shift_cm⁻¹": -1.7}, {"change": "¹⁸O in place of ¹⁶O at O#3", "wavenumber_cm⁻¹": 333, "shift_cm⁻¹": -10.1}]}, {"r²SCAN_wavenumber_cm⁻¹": 313, "degeneracy": 1, "lies": "in the gap between the host's phonon bands, from 269 to 379 cm⁻¹", "shares_of_its_kinetic_energy": {"Mg#1": 0.36, "O#5": 0.09, "O#4": 0.09, "Zn#10": 0.08, "Zn#11": 0.08}, "moves_for_a_longest_of_1": {"Mg#1": "1.00 0.02 0.02", "H#2": "0.13 0.00 0.00", "O#3": "0.27 0.02 0.01", "O#4": "0.52 -0.25 -0.17", "O#5": "0.53 0.25 0.19", "O#6": "0.11 0.00 0.01", "Zn#10": "-0.28 -0.07 -0.05", "Zn#11": "-0.28 0.06 0.04"}, "changes_of_bonds_with_those_moves": {"Mg#1–O#4": -0.21, "Mg#1–O#5": 0.22}, "direction_of_Mg#1's_move": "89° from the c axis", "isotopes_in_r²SCAN": [{"change": "²⁶Mg in place of ²⁴Mg at Mg#1", "wavenumber_cm⁻¹": 309, "shift_cm⁻¹": -4.6}]}, {"r²SCAN_wavenumber_cm⁻¹": 303, "degeneracy": 1, "lies": "in the gap between the host's phonon bands, from 269 to 379 cm⁻¹", "shares_of_its_kinetic_energy": {"Mg#1": 0.33, "Zn#9": 0.08, "O#3": 0.07, "O#6": 0.07, "O#4": 0.04, "O#5": 0.03}, "moves_for_a_longest_of_1": {"Mg#1": "0.04 -0.69 -0.72", "H#2": "0.03 -0.04 -0.07", "O#3": "0.00 -0.54 -0.20", "O#4": "0.29 -0.25 -0.19", "O#5": "-0.25 -0.23 -0.19", "O#6": "0.00 -0.03 -0.54", "Zn#9": "0.00 0.23 0.19", "Zn#10": "-0.09 -0.04 -0.03", "Zn#11": "0.08 -0.04 -0.02"}, "changes_of_bonds_with_those_moves": {"Mg#1–O#4": -0.17, "Mg#1–O#5": -0.15, "Mg#1–O#6": 0.19}, "direction_of_Mg#1's_move": "44° from the c axis", "isotopes_in_r²SCAN": [{"change": "²⁶Mg in place of ²⁴Mg at Mg#1", "wavenumber_cm⁻¹": 299, "shift_cm⁻¹": -4.0}]}], "modes_above_the_bands_on_the_defect's_other_atoms": [{"r²SCAN_wavenumber_cm⁻¹": 601, "atom_with_the_largest_share": "O (38%), 2.9 Å from the nearest light atom, with Zn at 1.90 Å, Zn at 1.98 Å, Zn at 1.98 Å and Zn at 2.02 Å"}], "light_atoms_in_r²SCAN": [{"atom": "H#2", "neighbours_Å": {"O#3": 0.966}, "nearest_N_O_or_F_that_it_faces": "O#8, at 2.59 Å from it and 3.40 Å from O#3, with an angle of 141° at the H", "principal_axes": [{"axis": "-0.01 -0.24 0.97", "force_constant_eV/Å²": 47.7, "own_wavenumber_cm⁻¹": 3587, "quartiles_cm⁻¹": [3690, 3690, 3690]}, {"axis": "0.03 0.97 0.24", "force_constant_eV/Å²": 1.38, "own_wavenumber_cm⁻¹": 610, "quartiles_cm⁻¹": [580, 660, 660]}, {"axis": "1.00 -0.03 0.00", "force_constant_eV/Å²": 1.3, "own_wavenumber_cm⁻¹": 593, "quartiles_cm⁻¹": [580, 640, 640]}], "harmonic_zero_point_energy_saved_by_D_meV": 84}, {"atom": "Mg#1", "neighbours_Å": {"O#4": 1.942, "O#5": 1.942, "O#6": 1.963, "O#3": 2.001}, "principal_axes": [{"axis": "-1.00 -0.01 -0.01", "force_constant_eV/Å²": 15.1, "own_wavenumber_cm⁻¹": 414, "quartiles_cm⁻¹": [310, 310, 600]}, {"axis": "-0.01 0.70 0.71", "force_constant_eV/Å²": 14.2, "own_wavenumber_cm⁻¹": 401, "quartiles_cm⁻¹": [300, 300, 530]}, {"axis": "0.00 -0.71 0.70", "force_constant_eV/Å²": 11.7, "own_wavenumber_cm⁻¹": 364, "quartiles_cm⁻¹": [170, 340, 460]}]}], "bonds_by_method_Å": {"H#2–O#3": {"r²SCAN": 0.966, "HSE06": 0.959, "PBEsol": 0.981, "RPBE": 0.971, "r²SCAN on a shifted 2×2×2 k-mesh": 0.966}, "H#2···O#8": {"r²SCAN": 2.591, "HSE06": 2.603, "PBEsol": 2.578, "RPBE": 2.489, "r²SCAN on a shifted 2×2×2 k-mesh": 2.592}, "mean from Mg#1 to O#4, O#5, O#6 and O#3": {"r²SCAN": 1.962, "HSE06": 1.96, "PBEsol": 1.972, "RPBE": 1.955, "r²SCAN on a shifted 2×2×2 k-mesh": 1.962}}, "host_crystal": {"primitive_cell_Å": ["3.2354 0.0000 0.0000", "-1.6177 2.8020 0.0000", "0.0000 0.0000 5.2115"], "supercell_matrices": {"72 sites": [[-1, -3, -1], [1, 3, -1], [3, 0, -1]]}}, "run_times": ["r²SCAN relaxation, force constants and local modes, in VASP, in the small cell (73 atoms): 12,830 s on 16 vCPUs (AMD EPYC).", "HSE06 relaxation and displacements, in VASP, in the small cell (73 atoms): 2,978 s on 32 vCPUs (AMD EPYC).", "PBEsol relaxation and displacements, in VASP, in the small cell (73 atoms): 532 s on 16 vCPUs (AMD EPYC).", "RPBE relaxation and displacements, in VASP, in the small cell (73 atoms): 652 s on 16 vCPUs (Intel Xeon).", "r²SCAN relaxation and displacements, in VASP, in the small cell, on a 2×2×2 k-mesh (73 atoms): 3,701 s on 16 vCPUs (AMD EPYC).", "r²SCAN single point at another spin, in VASP, in the small cell (73 atoms): 208 s on 16 vCPUs (AMD EPYC)."]}